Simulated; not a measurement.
{"formula": "BaZr2O5", "space_group": "C2/m", "property": "band gap", "method": {"name": "HSE06, without phonons or spin–orbit coupling, but for the values that name the coupling", "program": "dft"}, "notes": ["Coordinates of k are in the reciprocal axes of the conventional cell."], "values": {"band_gap_eV": 4.66, "gap_type": "indirect", "valence_top_at": "zone-boundary point k = (0.5, 0.5, −0.5)", "conduction_bottom_at": "zone-boundary point k = (1, 0, −0.5)", "least_direct_gap_eV": 5.0, "least_direct_gap_at": "zone-boundary point k = (1, 0, −0.5)", "band_gap_with_spin_orbit_eV": 4.66}, "structure": {"cell": {"a": 18.38, "b": 4.127, "c": 9.874, "beta": 102.17}, "sites": [["Ba", "2a", 0, 0, 0], ["Ba", "4i", 0.1494, 0, 0.5028], ["Zr", "4i", 0.2924, 0, 0.1292], ["Zr", "4i", 0.3421, 0, 0.8159], ["Zr", "4i", 0.4624, 0, 0.2915], ["O", "2d", 0, 0.5, 0.5], ["O", "4i", 0.0379, 0, 0.7231], ["O", "4i", 0.1765, 0, 0.1629], ["O", "4i", 0.2377, 0, 0.8991], ["O", "4i", 0.2983, 0, 0.6196], ["O", "4i", 0.35, 0, 0.3198], ["O", "4i", 0.3873, 0, 0.0617], ["O", "4i", 0.4497, 0, 0.8111]], "relaxed_in": "r²SCAN", "starting_structure": "a guess, made by putting other elements into another crystal's structure, and relaxing or resizing it with learned potentials"}, "ground_state": {"method": "r²SCAN", "program": "dft", "energy_above_hull_meV_per_atom": 88, "band_gap_eV": 3.68, "magnetic_order": "none"}, "notes_on_the_results": {"notes": ["Spin–orbit coupling doesn't change the gap in r²SCAN on this structure, and so is taken not to change HSE06's."], "on_the_method": {"known_error": "In our tests on crystals other than halides to which it gave 4 to 6 eV, HSE06 missed 14 measured band gaps by 0.4 eV on average, nearly always too narrow, and 28 edges of absorption by as much, either way."}}, "run_times": {"this_property": ["HSE06 single point with band energies (24 atoms, 15 k-points, bands at 3 k-points): 17 s on 16 vCPUs (AMD EPYC).", "r²SCAN+SOC single point with band energies (24 atoms, 24 k-points, with a search for the band edges over many further k-points): 36 s on 16 vCPUs (AMD EPYC).", "Together these used 14 vCPU-minutes.", "Of these, the runs added for a study of the band edges with spin–orbit coupling (methods run: r²SCAN+SOC) used 9.6 vCPU-minutes.", "A calculation may also rest on runs that weren't added for it."]}}